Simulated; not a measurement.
{"material": "amorphous Si₅₇Al₃₃Y₁₀ oxide", "family": "silicate, aluminate and oxynitride glasses", "design": {"Al": 33, "Mg": 0, "Sr": 0, "La": 0, "Y": 10, "Sc": 0, "Ta": 0, "Ti": 0, "nitrogen": 0}, "nominal_atomic_percent": {"Si": 20.47, "Al": 11.85, "Y": 3.59, "O": 64.09}, "method": "One small cell of this glass, which a learned potential quenched from the melt. r²SCAN in the DFT code relaxed the atoms without spin, in a cell whose volume the potential had set, and HSE06 was run on the result. A gap lies between a cell's highest filled and lowest empty levels at Γ, so tail and defect states count. The formation energy is from the elements' crystals and O₂ and N₂ molecules, with no correction. The quench is many orders of magnitude faster than any real melt's, and the glass has no hydrogen or pores, so a deposited film may be denser or lighter. This composition may crystallise or unmix when it is really melted.", "check_against_measurements": "None of these values has been checked against measurements.", "atoms_in_the_cell": {"Al": 9, "O": 50, "Si": 16, "Y": 3}, "shows_crystalline_order": false, "formation_energy_ev_per_atom": -3.063, "r2scan_gap_ev": 4.833, "hse06_gap_ev": 5.954, "relaxation": {"converged": true, "steps": 5, "energy_change_ev": -0.063, "largest_force_left_ev_per_angstrom": 0.056}, "structure_from_the_learned_potential": {"cubic_cell_side_angstrom": 10.292, "positions_angstrom": {"Al": [[3.679, 4.046, 8.88], [3.426, 1.03, 7.578], [6.067, 9.698, 8.53], [5.518, 2.359, 9.814], [0.739, 1.568, 3.666], [0.438, 6.295, 5.071], [6.268, 9.015, 3.451], [1.723, 7.577, 7.755], [7.674, 0.179, 5.884]], "O": [[3.189, 10.144, 0.646], [0.409, 4.475, 1.454], [3.581, 1.405, 5.914], [6.616, 6.156, 0.433], [6.078, 7.324, 3.751], [9.498, 5.511, 3.862], [2.604, 8.244, 9.152], [3.863, 5.001, 7.464], [9.772, 5.47, 6.528], [4.908, 2.553, 3.934], [0.553, 6.684, 8.596], [7.169, 0.512, 7.585], [0.744, 2.237, 0.118], [6.743, 8.295, 9.162], [5.972, 4.189, 2.117], [4.216, 2.326, 8.57], [6.145, 9.818, 5.12], [3.786, 8.723, 4.755], [1.596, 5.593, 3.656], [5.507, 0.372, 9.897], [5.227, 9.611, 2.196], [8.696, 7.775, 0.641], [8.929, 9.323, 5.967], [5.023, 4.161, 10.061], [1.779, 8.136, 1.578], [9.758, 0.893, 2.534], [7.857, 9.646, 3.0], [2.86, 3.798, 5.318], [0.304, 7.981, 4.43], [0.717, 9.862, 0.037], [0.637, 0.307, 4.831], [4.62, 9.791, 7.367], [1.151, 8.848, 6.761], [8.27, 6.227, 8.695], [0.066, 3.208, 3.824], [9.441, 1.008, 8.792], [2.249, 4.276, 9.773], [7.19, 2.379, 9.442], [2.006, 6.325, 6.221], [6.815, 5.266, 5.395], [7.143, 1.909, 2.444], [4.257, 5.883, 4.91], [10.002, 4.29, 9.094], [5.598, 7.595, 6.32], [8.131, 1.435, 4.709], [1.874, 0.913, 8.36], [4.211, 6.1, 1.594], [4.871, 1.897, 1.313], [8.375, 2.77, 7.06], [2.429, 1.907, 3.501]], "Si": [[0.199, 9.24, 5.543], [9.703, 5.653, 8.204], [5.82, 6.465, 5.122], [5.417, 5.26, 0.985], [0.789, 3.861, 10.254], [4.865, 9.008, 5.887], [0.652, 0.967, 9.396], [5.708, 2.682, 2.559], [8.242, 0.952, 3.15], [0.368, 4.643, 3.065], [7.617, 7.148, 9.895], [3.418, 2.386, 4.669], [2.133, 8.972, 0.205], [4.684, 0.228, 1.021], [8.113, 1.794, 8.281], [3.23, 5.204, 6.016]], "Y": [[8.478, 3.952, 5.327], [9.895, 8.791, 1.988], [3.223, 7.173, 3.14]]}}, "structure_relaxed_by_dft": {"cubic_cell_side_angstrom": 10.292, "positions_angstrom": {"Al": [[3.664, 4.059, 8.889], [3.413, 1.045, 7.563], [6.062, 9.677, 8.51], [5.516, 2.358, 9.791], [0.751, 1.574, 3.673], [0.428, 6.301, 5.075], [6.284, 9.013, 3.444], [1.712, 7.572, 7.767], [7.686, 0.176, 5.882]], "O": [[3.207, 10.129, 0.64], [0.399, 4.479, 1.463], [3.565, 1.401, 5.893], [6.626, 6.154, 0.447], [6.054, 7.33, 3.755], [9.491, 5.504, 3.876], [2.616, 8.243, 9.147], [3.843, 5.016, 7.473], [9.758, 5.463, 6.534], [4.925, 2.54, 3.932], [0.547, 6.683, 8.614], [7.172, 0.501, 7.588], [0.741, 2.24, 0.12], [6.726, 8.282, 9.171], [5.986, 4.171, 2.117], [4.209, 2.336, 8.558], [6.145, 9.816, 5.111], [3.758, 8.736, 4.757], [1.583, 5.61, 3.65], [5.505, 0.366, 9.871], [5.251, 9.612, 2.184], [8.687, 7.761, 0.636], [8.944, 9.328, 5.969], [5.022, 4.162, 10.062], [1.773, 8.143, 1.566], [9.766, 0.892, 2.544], [7.88, 9.635, 3.01], [2.871, 3.802, 5.313], [0.306, 7.989, 4.43], [0.729, 9.864, 0.023], [0.668, 0.321, 4.843], [4.609, 9.797, 7.357], [1.154, 8.847, 6.777], [8.266, 6.224, 8.69], [0.08, 3.215, 3.845], [9.446, 1.002, 8.783], [2.237, 4.287, 9.785], [7.199, 2.379, 9.459], [1.989, 6.32, 6.216], [6.795, 5.282, 5.412], [7.154, 1.891, 2.451], [4.254, 5.906, 4.921], [9.984, 4.29, 9.106], [5.596, 7.615, 6.333], [8.142, 1.433, 4.711], [1.864, 0.936, 8.343], [4.22, 6.088, 1.601], [4.887, 1.888, 1.293], [8.383, 2.757, 7.071], [2.44, 1.926, 3.472]], "Si": [[0.214, 9.247, 5.544], [9.704, 5.653, 8.214], [5.813, 6.482, 5.136], [5.429, 5.248, 0.994], [0.774, 3.867, 10.258], [4.849, 9.013, 5.87], [0.652, 0.975, 9.395], [5.722, 2.657, 2.548], [8.259, 0.938, 3.165], [0.36, 4.646, 3.074], [7.611, 7.133, 9.881], [3.423, 2.396, 4.652], [2.136, 8.969, 0.196], [4.706, 0.216, 1.002], [8.115, 1.789, 8.29], [3.226, 5.217, 6.017]], "Y": [[8.466, 3.978, 5.344], [9.883, 8.757, 1.984], [3.214, 7.153, 3.136]]}}, "run_times": ["a learned potential's quench at 7 K/ps in LAMMPS, 4 melts to a run, 4 runs (401 atoms): 4,497 to 4,529 s each on 4 vCPUs (AMD EPYC).", "a learned potential's quench of 6 small cells in LAMMPS (78 atoms): 224 s on 4 vCPUs (AMD EPYC).", "r²SCAN relaxation, 6 runs (78 atoms): 16 to 79 s each on 16 vCPUs (AMD EPYC, Intel Xeon).", "r²SCAN single point, 6 runs (78 atoms): 6 to 12 s each on 16 vCPUs (AMD EPYC).", "HSE06 single point, 6 runs (78 atoms): 13 to 21 s each on 16 vCPUs (AMD EPYC, Intel Xeon)."]}